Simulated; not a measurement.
{"series": "Tl at the Σ9 (221)[1-10] symmetric tilt boundary of fcc metals", "what_changes": "the host", "about": "These values are gathered from the members' own records, and the series may have further members that aren't given here. A pair of members is compared in the methods that have both. The methods disagree on it if two put it in opposite orders, each by more than any stated margin, and it's otherwise too close to tell if one is within that margin. Signs are counted likewise. A percentage is null where the mean size is within the margin. Agreement between methods doesn't show that they're right.", "quantities": [{"quantity": "segregation energy, in eV: the guest's lowest form at the boundary less its lowest in the bulk, so negative where it's bound", "methods_and_checks": [{"for": ["Ni"], "about": "In our tests on 14 cases in metals, twice the area moved the lowest segregation energy by 0.04 eV on average (6% of the mean size, and at most 0.20 eV), and the change in the work of separation by 0.05 eV on average (5% of the mean size, and at most 0.39 eV). Harder searches on other potentials found a form over 0.05 eV lower, in the bulk or at the boundary, in none of 40 random cases, and on the faces in 1 of 40. This sort missed its lab check, of segregation energies in metals. Differences between guests' enthalpies in one metal were off by 0.43 eV, or 139% of their measured size. The median of three of our higher-energy boundaries stood for a polycrystal. Ours is the lowest site's energy at 0 K, while a measurement is made hot, and averages over many sites."}, {"for": ["Au"], "about": "r²SCAN relaxations, from a learned potential's search, with the other methods as single points on those structures, scaled to their own lattices. They're at 0 K, with one guest in a small periodic cell. In our tests on 14 cases in metals, twice the area moved the lowest segregation energy by 0.04 eV on average (6% of the mean size, and at most 0.20 eV), and the change in the work of separation by 0.05 eV on average (5% of the mean size, and at most 0.39 eV). Harder searches on other potentials found a form over 0.05 eV lower, in the bulk or at the boundary, in none of 40 random cases, and on the faces in 1 of 40. This sort missed its lab check, of segregation energies in metals. Differences between guests' enthalpies in one metal were off by 0.43 eV, or 139% of their measured size. The median of three of our higher-energy boundaries stood for a polycrystal. Ours is the lowest site's energy at 0 K, while a measurement is made hot, and averages over many sites."}], "members": [{"member": "Ni"}, {"member": "Au", "r²SCAN": -0.42, "PBEsol": -0.45, "RPBE": -0.38}]}, {"quantity": "change in the ideal work of separation, in eV for each guest, when the boundary is parted into two free faces, with the guest in its lowest form on or just under either face", "methods_and_checks": [{"for": ["Ni"], "about": "In our tests on 14 cases in metals, twice the area moved the lowest segregation energy by 0.04 eV on average (6% of the mean size, and at most 0.20 eV), and the change in the work of separation by 0.05 eV on average (5% of the mean size, and at most 0.39 eV). Harder searches on other potentials found a form over 0.05 eV lower, in the bulk or at the boundary, in none of 40 random cases, and on the faces in 1 of 40. This sort passed its lab check, of the sign of a guest's effect on cohesion in metals. Most of those measurements are loose, and the size of the change is unchecked."}, {"for": ["Au"], "about": "r²SCAN relaxations, from a learned potential's search, with the other methods as single points on those structures, scaled to their own lattices. They're at 0 K, with one guest in a small periodic cell. In our tests on 14 cases in metals, twice the area moved the lowest segregation energy by 0.04 eV on average (6% of the mean size, and at most 0.20 eV), and the change in the work of separation by 0.05 eV on average (5% of the mean size, and at most 0.39 eV). Harder searches on other potentials found a form over 0.05 eV lower, in the bulk or at the boundary, in none of 40 random cases, and on the faces in 1 of 40. This sort passed its lab check, of the sign of a guest's effect on cohesion in metals. Most of those measurements are loose, and the size of the change is unchecked."}], "members": [{"member": "Ni"}, {"member": "Au", "r²SCAN": -0.89, "PBEsol": -0.86, "RPBE": -0.83}]}]}